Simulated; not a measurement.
{"formula": "Mg2Ir2B", "space_group": "Immm", "property": "plasma frequency and Fermi velocity", "method": {"name": "r²SCAN", "program": "The DFT code and BoltzTraP2 26.3.1", "known_error": "In our tests on 28 metals, its plasma frequencies missed the measured ones by 13% in the median and were mostly too high, most of all in the magnets Fe and FeSn, at 1.7 and 2.6 times the measured."}, "notes": ["BoltzTraP2 interpolated the bands from 3194 irreducible k-points. The sums over the Fermi surface are at 300 K, without spin–orbit coupling. The plasma frequency is Drude's, unscreened. All electrons are taken to have one mean free path λ, which isn't calculated. Correlations that make electrons heavier are left out."], "values": {"plasma_frequency_eV": 5.16, "rms_fermi_velocity_1e5_m_per_s": 8.22, "resistivity_times_mean_free_path_1e-16_ohm_m2": 15.6, "lowest_plasma_frequency_eV": 4.22, "highest_plasma_frequency_eV": 5.75, "resistivity_times_mean_free_path_along_best_axis_1e-16_ohm_m2": 12.6, "resistivity_times_mean_free_path_along_worst_axis_1e-16_ohm_m2": 21.6}, "structure": {"cell": {"a": 3.031, "b": 5.624, "c": 8.479}, "sites": [["Mg", "4i", 0, 0, 0.2843], ["Ir", "4g", 0, 0.2511, 0], ["B", "2b", 0, 0.5, 0.5]], "relaxed_in": "r²SCAN", "starting_structure": "a guess, made by putting other elements into another crystal's structure, and relaxing or resizing it with learned potentials"}, "ground_state": {"method": "r²SCAN", "program": "dft", "energy_above_hull_meV_per_atom": 0, "magnetic_order": "none"}, "notes_on_the_results": {"notes": ["The plasma frequency is 5.75 eV along a, 5.37 along c and 4.22 along b, with a root mean square of 5.16. On their own k-mesh, these sums have 0.22 states per eV and atom at the Fermi level.", "The resistivity times λ is 12.6 × 10⁻¹⁶ Ω m² along a, 15.1 along c and 21.6 along b, with a harmonic mean of 15.6."]}, "run_times": {"this_property": ["r²SCAN single point with band energies, 5 runs (5 atoms, 675 k-points): from 14 s (bands at 192 k-points) to 17 s (bands at 457 k-points) on 4 vCPUs (AMD EPYC), summing to 74 s.", "r²SCAN single point with band energies, 3 runs (5 atoms, 675 k-points): from 8 s to 16 s (both of those: bands at 1,597 k-points) on 16 vCPUs (AMD EPYC), summing to 35 s.", "BoltzTraP2, band interpolation and Boltzmann transport, 3 runs (5 atoms, 3 bands): from 6 s (192 irreducible k-points) to 12 s (1,151 irreducible k-points) on 4 vCPUs (AMD EPYC), summing to 25 s.", "BoltzTraP2, band interpolation and Boltzmann transport (5 atoms, 3 bands, 3,194 irreducible k-points): 54 s on 32 vCPUs (AMD EPYC).", "Together these used 45 vCPU-minutes."]}}